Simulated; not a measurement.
{"property": "nucleation of a metal on a surface: a small cluster, flat against heaped", "metal": "Sn", "atoms": 5, "substrate": "Ru(0001), with a quarter layer of O in hcp hollows (2×2)", "series": ["Sn clusters on Ru(0001), with a quarter layer of O in hcp hollows (2×2), by the number of atoms", "Clusters of 5 atoms on Ru(0001), with a quarter layer of O in hcp hollows (2×2), by the metal", "Clusters of 5 Sn atoms, by the substrate"], "slab": "The slab was cut from the bulk crystal, with 4 atomic layers. The lowest 2 are held at the bulk's places. Its cell has 68 atoms.", "method": "Plane-wave PAW DFT, with a dipole correction, a 3×3 k-mesh and 0.15 eV of Gaussian smearing, from which the energies are extrapolated to none. r²SCAN+rVV10 (cutoff 570 eV) chose the structures. RPBE (510 eV) and PBEsol (510 eV) relaxed those again wherever they give a value, with no wider search. All are on r²SCAN+rVV10's lattice. In the DFT code each final energy had a search for lower electronic states with collinear spins, which doesn't try every magnetic order. There is no spin–orbit, zero-point or thermal term, and no vibrations were calculated. The free atom is in each method's lowest state, which needn't be the real atom's.", "search": "The learned potentials PET-MAD-S v1.6.0 and PET-OMat-S v1.0.0 (with D3) and a third one relaxed 470 random, grown and altered starts, and any that split or came within 4.3 Å of its periodic image was dropped. r²SCAN+rVV10 at 450 eV on a 2×2 k-mesh shifted off Γ began to relax 22 of their low structures, and went on with 6, of which 3 had the full settings. A potential also chose some of the relaxations' steps, but every structure here ends on DFT's own forces (at most 0.06 eV/Å, or 0.08 in the other relaxed methods).", "definitions": "A cluster is heaped if an atom sits on top of others, or stands over 1.2 Å above one and clearly further from the slab, so an upright one counts. Any other is called flat, and can be tilted, puckered or even three-dimensional. Either may be a saddle. One under which a bond of the slab has parted counts apart, as reacted. Reactions, alloying and defects weren't searched for. But for their difference, the energies are of the lower of flat and heaped, and a positive binding is a gain.", "known_errors": "This method missed our own marks against measurements. In r²SCAN+rVV10, dimers' binding on metals had a median error of 47% (0.09 eV; always guessing the measured median gives 34%), too strong in 6 of 14, with the right sign in 10 of 11 changes over 0.1 eV. Lone atoms' binding, nearly all on metals, had a median error of 26% (0.53 eV; always guessing the measured median gives 15%), too strong in 21 of 26, with the right sign in 48 of 62 changes over 0.1 eV. Whether the flat cluster of six is the lower gave the observed wetting in 50 of 59 pairs, and wrongly said 'wets' in 9 and 'does not wet' in 0, while guessing that metals alone are wetted gets 50. No nitride, silica or passivated face was among these. A search of twice the effort from another seed, on 25 random pairs of this sort, ended over 0.1 eV lower for 8 of 129 structures and as much higher for 1 (by at most 1.2 eV, or 11% of that one's binding against free atoms). It found 6 forms that the first hadn't, and missed 3. With a denser mesh (and a metal one layer thicker) or a wider sheet, the binding per atom of 12 clusters of four against free atoms moved by at most 0.09 eV (2%). Heaped less flat moved by at most 0.11 eV (10% of its mean size), but for one case whose new search missed the lowest heap, by 2.0 eV.", "doubts": ["Some of these results are doubtful; see the notes after them."], "energies_eV": {"heaped less flat, for the whole cluster (positive if flat is lower)": {"r²SCAN+rVV10": 1.77, "RPBE": 1.5, "PBEsol": 1.76}, "binding per atom, against lone adatoms": {"r²SCAN+rVV10": 0.05, "RPBE": -0.06, "PBEsol": 0.06}, "binding of the last atom, against a lone adatom": {"r²SCAN+rVV10": 0.27, "RPBE": 0.06, "PBEsol": 0.26}, "binding per atom, against free atoms": {"r²SCAN+rVV10": 4.31, "RPBE": 3.4, "PBEsol": 4.45}, "binding against two clusters, of 3 and 2 atoms": {"r²SCAN+rVV10": -0.02, "RPBE": -0.11, "PBEsol": -0.04}}, "agreement_on_the_sign": {"heaped less flat, for the whole cluster (positive if flat is lower)": "all 3 methods agree", "binding per atom, against lone adatoms": "the methods disagree"}, "structures_in_r²SCAN+rVV10": {"surface_cell_ang": [[10.79, 0.0], [-5.39, 9.34]], "flat": {"shape": "planar", "raised_atoms": 0, "distances_between_neighbours_ang": [3.08, 3.08, 3.16, 3.16, 3.23, 3.52], "each_atom's_nearest_in_the_slab_ang": ["Ru 2.66, Ru 2.71, O 2.99, Ru 3.06", "Ru 2.78, Ru 2.78, Ru 2.79, O 3.10, O 3.10", "Ru 2.66, Ru 2.80, Ru 2.86, O 2.99", "Ru 2.66, Ru 2.80, Ru 2.86, O 2.99", "Ru 2.66, Ru 2.71, O 2.99, Ru 3.06"], "heights_over_the_clean_slab's_highest_atom_but_H_ang": [1.18, 1.24, 1.16, 1.16, 1.18], "largest_move_of_a_slab_atom_but_H_ang": 0.19, "bader_charge_e": 1.97, "atoms'_Hirshfeld_moments_muB": [0.0, 0.0, 0.0, 0.0, 0.0], "moment_of_the_cell_muB": 0.0, "work_function_eV": 4.68, "binding_within_the_cluster_lifted_off_and_frozen_eV": 8.94, "binding_of_that_frozen_cluster_to_the_slab_eV": 12.59, "distance_to_its_periodic_image_ang": 4.6, "atoms_from_its_middle_ang": ["Sn 1.76 2.62 0.00", "Sn 0.00 0.00 0.06", "Sn -1.61 -2.62 -0.03", "Sn 1.62 -2.62 -0.02", "Sn -1.76 2.62 0.00"], "nearest_slab_atoms_ang": ["Ru -2.71 -3.16 -2.39", "Ru 2.71 -3.16 -2.39", "Ru 1.39 3.88 -2.32", "Ru -1.39 3.88 -2.32", "Ru 2.72 1.57 -2.31", "Ru -2.72 1.57 -2.31", "Ru -1.33 -0.83 -2.24", "Ru 1.33 -0.83 -2.24", "Ru 0.00 1.54 -2.26", "Ru 0.00 -3.12 -2.25", "O 0.00 4.77 -1.12", "O 0.00 -4.89 -1.14", "O 2.87 -0.03 -1.12", "O -2.87 -0.03 -1.12"]}, "heaped": {"shape": "three-dimensional", "raised_atoms": 1, "distances_between_neighbours_ang": [2.87, 3.03, 3.08, 3.2, 3.21, 3.24, 3.25], "each_atom's_nearest_in_the_slab_ang": ["O 3.27", "Ru 2.71, Ru 2.72, Ru 2.89, O 2.94, O 3.11", "Ru 2.61, Ru 2.76, Ru 2.93, O 2.94", "Ru 2.68, Ru 2.72, Ru 2.95, O 3.02", "O 2.33, Ru 2.60"], "heights_over_the_clean_slab's_highest_atom_but_H_ang": [3.2, 1.2, 1.17, 1.19, 1.16], "largest_move_of_a_slab_atom_but_H_ang": 0.21, "bader_charge_e": 1.6, "atoms'_Hirshfeld_moments_muB": [0.0, 0.0, 0.0, 0.0, 0.0], "moment_of_the_cell_muB": 0.0, "work_function_eV": 4.3, "binding_within_the_cluster_lifted_off_and_frozen_eV": 10.23, "binding_of_that_frozen_cluster_to_the_slab_eV": 9.53, "distance_to_its_periodic_image_ang": 4.9, "atoms_from_its_middle_ang": ["Sn 0.90 -0.62 1.61", "Sn -1.25 -1.58 -0.39", "Sn 0.23 1.30 -0.41", "Sn -2.98 1.11 -0.40", "Sn 3.10 -0.21 -0.42"], "nearest_slab_atoms_ang": ["O 1.48 -1.51 -1.48", "Ru 4.09 0.21 -2.79", "Ru 0.09 2.57 -2.68", "Ru -4.05 0.25 -2.70", "Ru 0.00 -2.19 -2.71", "Ru -2.73 2.54 -2.69", "Ru -2.62 -2.18 -2.66", "Ru 1.39 0.25 -2.68", "Ru -1.30 0.21 -2.65", "O -1.36 3.49 -1.55", "O -4.13 -1.43 -1.55", "Ru 2.81 -2.19 -2.77"]}}, "lone_adatom": {"binding_against_the_free_atom_eV": {"r²SCAN+rVV10": 4.26, "RPBE": 3.46, "PBEsol": 4.38}, "in_r²SCAN+rVV10": {"each_atom's_nearest_in_the_slab_ang": ["Ru 2.71, Ru 2.71, Ru 2.72"], "heights_over_the_clean_slab's_highest_atom_but_H_ang": [1.16], "largest_move_of_a_slab_atom_but_H_ang": 0.09, "bader_charge_e": 0.51, "atoms'_Hirshfeld_moments_muB": [0.0], "moment_of_the_cell_muB": 0.0, "work_function_eV": 5.03}}, "free_atom's_unpaired_electrons": {"r²SCAN+rVV10": 2.0, "RPBE": 2.0, "PBEsol": 2.0}, "clean_slab_in_r²SCAN+rVV10": {"work_function_eV": 5.3}, "other_runs": "Those of the lone adatom, the clean slab and the other references are in this pair's record of two atoms, and each smaller cluster's in its own.", "notes_on_the_results": {"doubts": ["The program questioned the state or energy of the free atom in PBEsol (fractionally_occupied_shell).", "The clean slab is magnetic in r²SCAN+rVV10, which may be an artefact, and the energies there include whatever of that magnetism the metal quenches."]}, "run_times": ["relaxations with a learned potential, and not DFT, 5 runs (73 atoms): 1 to 16 s each on one shared H100.", "search for a cluster's structures on the learned potential PET-MAD-S v1.6.0 (73 atoms): 492 s on 8 vCPUs (AMD EPYC).", "search for a cluster's structures on the learned potential PET-OMat-S v1.0.0 (73 atoms): 365 s on 8 vCPUs (AMD EPYC).", "r²SCAN+rVV10 points of a first look at a cluster, in the DFT code, 9 runs (73 atoms): 68 to 239 s each on 8 vCPUs (AMD EPYC, AMD EPYC 9755, Intel Xeon).", "r²SCAN+rVV10 points of a first look at a cluster (first steps chosen on PET-OMat-S v1.0.0, corrected to them), in the DFT code, 6 runs (73 atoms): 111 to 292 s each on 8 vCPUs (AMD EPYC, AMD EPYC 9755, Intel Xeon).", "r²SCAN+rVV10 points of a first look at a cluster (first steps chosen on PET-MAD-S v1.6.0, corrected to them), in the DFT code, 7 runs (73 atoms): 104 to 290 s each on 8 vCPUs (AMD EPYC, AMD EPYC 9755, Intel Xeon).", "r²SCAN+rVV10 points that relax a cluster, with the search for lower states (first steps chosen on PET-MAD-S v1.6.0, corrected to them), in the DFT code (73 atoms): 2,507 s on 16 vCPUs (Intel Xeon).", "r²SCAN+rVV10 points that relax a cluster, with the search for lower states, in the DFT code (73 atoms): 2,526 s on 16 vCPUs (AMD EPYC).", "r²SCAN+rVV10 points that relax a cluster, with the search for lower states (first steps chosen on PET-OMat-S v1.0.0, corrected to them), in the DFT code (73 atoms): 2,420 s on 16 vCPUs (Intel Xeon 6975P-C).", "RPBE points that relax a cluster, with the search for lower states (first steps chosen on PET-MAD-S v1.6.0, corrected to them), in the DFT code (73 atoms): 463 s on 16 vCPUs (AMD EPYC).", "PBEsol points that relax a cluster, with the search for lower states (first steps chosen on PET-MAD-S v1.6.0, corrected to them), in the DFT code (73 atoms): 943 s on 16 vCPUs (Intel Xeon).", "r²SCAN+rVV10 single points of a cluster lifted off its slab, with the search for lower states, in the DFT code, 2 runs (5 atoms): 174 to 243 s each on 8 vCPUs (AMD EPYC 9755, Intel Xeon).", "RPBE points that relax a cluster, with the search for lower states, in the DFT code (73 atoms): 719 s on 16 vCPUs (Intel Xeon).", "PBEsol points that relax a cluster, with the search for lower states, in the DFT code (73 atoms): 974 s on 16 vCPUs (Intel Xeon)."]}